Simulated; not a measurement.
{"material": "Fm-3m TaN(100) on P-3m1 BaMg₂As₂(10-11)", "family": "metals on semiconductors and insulators", "design": {"substrate": "BaMg2As2", "film": "TaN Fm-3m", "fit": 1}, "method": "One abrupt interface between two stoichiometric slabs in vacuum, at 0 K, with the film strained to the substrate. Indices are on the axes of each space group's standard setting. Each crystal was relaxed beforehand in r²SCAN+rVV10 in VASP. The learned potential PET-MAD ranked its faces and endings, and with D3 chose the arrangement, and but for magnetic metals and some other magnets set the film's thinning and inner displacements and each slab's far face, which DFT holds as they are. r²SCAN+rVV10 in our DFT code (PAW, 480 eV, dipole correction) relaxed up to 6 Å on each side of the interface, and the same atoms of each slab alone, for up to three pairs of endings. The values are those of the pair with the highest work of separation less the cost of its two cuts, which is the potential's less what the bare slabs gain in DFT. Band edges are those of the unstrained bulk crystals in HSE06, plus any spin–orbit shift from r²SCAN in VASP, lined up by the atoms' potentials in each slab's middle, and followed to the interface along any field there.", "check_against_measurements": {"summary": "The barriers were compared with published measurements on 249 pairs, whatever face was measured and with a pair's two barriers related by its measured gap, and were 0.45 eV off for electrons and 0.53 for holes (root mean square), with the largest misses on wide gaps. Their differences between two substrates under one metal beat predicting none, though for electrons only narrowly without the gaps of over 5 eV, but those between two metals on one substrate didn't: they were 0.44 eV off against 0.38, though 70% of those measured at 0.2 eV or more had the right sign. The works were compared with those of 62 pairs, mostly from liquid drops on ceramics or glass and then raised by 28% (the median by which the solid metals' calculated surface energies exceed their liquids' measured surface tensions), and were 0.76 J/m² too high on average, most of all on nitrides, SiC and diamond, and their differences were worse than predicting none (1.04 against 0.54 J/m²). The dipole is unchecked. Where two metals' barriers were calculated to differ by 0.65 eV or more, the measured difference was typically a third of that, so a ranking of metals is the calculation's, and may not hold in real contacts. The 25 electron barriers that were calculated at 0.6 eV or less, with 1.5 eV or more for holes, were 0.5 eV too low on average. About a fifth of the library was added after this comparison: most of its magnets, ordered alloys and semimetals, every crystal of over 24 atoms, and those with Pr, Nd or a noble gas. Eleven electron barriers with those metals, seven of them Cr's, were then 0.77 eV off, or 0.43 without Cr on BN, which was 2.2 eV too low. Three more were stopped unfinished.", "properties": {"electron barrier": {"bar": "missed, with an error in a change of substrate of 0.63 eV, against a bar of 0.40 and 1.31 for predicting no change", "least_change_taken_as_resolved": "0.65 eV"}, "hole barrier": {"bar": "missed, with an error in a change of substrate of 0.80 eV, against a bar of 0.40 and 1.71 for predicting no change", "least_change_taken_as_resolved": "0.8 eV"}}, "failed": {"a barrier's change between two metals on one substrate": "an error of 0.44 eV, against a bar of 0.40 and 0.38 for predicting no change", "work of separation": "an error in a change of 1.04 J/m², against a bar of 0.45 and 0.54 for predicting no change"}}, "known_limit": "Against measurements of liquid metals on crystals with a gap, this method's works of separation did worse than predicting no change. They are those of ideal, clean faces, and can be many times the measured ones, above all on diamond, SiC and nitrides.", "warnings": ["Nothing tests how far the two crystals would react in time, or whether this interface could be grown. Other faces, endings or oxygen contents can give very different values."], "substrate": {"formula": "BaMg2As2", "space_group": "P-3m1", "lattice_lengths_A": [4.468, 4.468, 7.729], "face": "(10-11)", "cells_in_the_ending": 1, "outer_planes_before_relaxing": "Mg, BaAs at 0.9 Å, As at 1.2 Å, Mg at 2.0 Å", "on_the_relaxed_bare_face": "each element's outermost atom lies at a depth of 0.0 Å for Mg, 0.4 Å for As and 0.5 Å for Ba", "hse06_gap_eV": 1.57, "r2scan_rvv10_gap_without_spin_orbit_coupling_eV": 1.4, "spin_orbit_coupling_included": true, "bare_ionisation_energy_eV": 3.91, "bare_electron_affinity_eV": 2.34}, "film": {"formula": "TaN", "space_group": "Fm-3m", "lattice_lengths_A": [4.389, 4.389, 4.389], "face": "(100)", "cells_in_the_ending": 1, "outer_planes_before_relaxing": "TaN, TaN at 2.2 Å", "on_the_relaxed_bare_face": "each element's outermost atom lies at a depth of 0.0 Å for N and 0.4 Å for Ta", "note": "The lattice lengths are the unstrained crystal's, and the bare levels the strained film's.", "bare_work_function_eV": 3.04}, "fit": "8 cells of TaN(100) on 2 of BaMg₂As₂(10-11), with [001] along [1-210], in 77.2 Å² and 166 atoms; the film is strained by +1.8% and −1.5% in the plane and +0.2% along its normal", "values": {"electron_barrier_eV": 0.24, "hole_barrier_eV": 1.33, "work_of_separation_J_per_m2": 0.95, "shortest_distance_across_A": 2.16, "interface_dipole_eV": 0.46}, "standard_errors": {}, "definitions": {"electron_barrier_eV": "The substrate's conduction edge less the Fermi level.", "hole_barrier_eV": "The Fermi level less the substrate's valence edge.", "work_of_separation_J_per_m2": "The energy to part the interface into two relaxed slabs, with the film still strained.", "shortest_distance_across_A": "The shortest distance between an atom of the substrate and one of the film.", "interface_dipole_eV": "How far joining raises the film's levels against the substrate's, from where a common vacuum level puts them."}, "search": ["the learned potential PET-MAD, with D3's dispersion, relaxed 32 placings, and has a work of separation of 0.83 J/m² for this one", "BaMg₂As₂ ends, before relaxing and in one cell of its face, in Mg, BaAs at 0.9 Å, As at 1.2 Å, Mg at 2.0 Å", "TaN ends, before relaxing and in one cell of its face, in TaN, TaN at 2.2 Å"], "other_endings": [], "bonding": "shortest distance across 2.16 Å (N–Mg, the film's atom first); contacts within 1.17 times their covalent radii and 0.7 Å of both atoms' shortest: N–Mg 2.6 per nm² at 2.16 Å, N–Ba 5.2 per nm² at 2.95–3.34 Å, Ta–As 6.5 per nm² at 3.07–3.26 Å, Ta–Ba 5.2 per nm² at 3.43–3.54 Å", "structure": {"cell_A": [[4.468, 0.0, 0.0], [0.0, 17.287, 0.0], [0.0, 0.0, 50.4]], "symbols": "Mg As Ba As Mg Mg As Ba As Mg Mg As Ba As Mg Mg As Ba As Mg Mg As Ba As Mg Mg As Ba As Mg Mg As Ba As Mg Mg As Ba As Mg Mg As Ba As Mg Mg As Ba As Mg Mg As Ba As Mg Mg As Ba As Mg Mg As Ba As Mg Mg As Ba As Mg Ta N Ta N Ta N Ta N Ta N Ta N Ta N Ta N Ta N Ta N Ta N Ta N Ta N Ta N Ta N Ta N Ta N Ta N Ta N Ta N Ta N Ta N Ta N Ta N Ta N Ta N Ta N Ta N Ta N Ta N Ta N Ta N Ta N Ta N Ta N Ta N Ta N Ta N Ta N Ta N Ta N Ta N Ta N Ta N Ta N Ta N Ta N Ta N", "substrate_atoms": 70, "positions_from_the_learned_potential_A": [[4.47, 3.12, 7.42], [2.23, 4.41, 7.82], [4.47, 6.92, 7.95], [4.47, 0.69, 8.29], [2.23, 1.92, 9.14], [2.23, 4.85, 10.49], [4.47, 6.15, 11.25], [2.23, 8.62, 11.52], [2.23, 2.46, 11.75], [0.0, 3.74, 12.5], [4.47, 6.6, 13.96], [2.23, 7.89, 14.76], [2.23, 1.71, 14.96], [4.47, 4.18, 15.17], [2.23, 5.48, 15.96], [2.23, 8.33, 17.42], [2.23, 0.98, 18.22], [0.0, 3.45, 18.42], [2.23, 5.92, 18.63], [0.0, 7.21, 19.42], [2.23, 1.42, 20.88], [0.0, 2.71, 21.68], [2.23, 5.18, 21.88], [4.47, 7.65, 22.09], [0.0, 0.3, 22.88], [4.47, 3.15, 24.34], [2.2, 4.44, 25.14], [4.43, 6.9, 25.33], [4.44, 0.72, 25.56], [2.19, 2.02, 26.27], [2.02, 4.89, 27.75], [4.26, 6.07, 28.72], [4.41, 17.2, 28.75], [1.98, 2.42, 28.92], [4.14, 3.6, 29.44], [2.23, 11.77, 7.42], [4.47, 13.05, 7.82], [2.23, 15.56, 7.95], [2.23, 9.33, 8.29], [4.47, 10.56, 9.14], [4.47, 13.49, 10.49], [2.23, 14.79, 11.25], [4.47, 17.26, 11.52], [4.47, 11.1, 11.75], [2.23, 12.39, 12.5], [2.23, 15.24, 13.96], [0.0, 16.53, 14.76], [0.0, 10.36, 14.96], [2.23, 12.83, 15.17], [0.0, 14.12, 15.96], [4.47, 16.97, 17.42], [0.0, 9.62, 18.22], [2.23, 12.09, 18.42], [4.47, 14.56, 18.63], [2.23, 15.85, 19.42], [4.47, 10.06, 20.88], [2.23, 11.35, 21.68], [0.0, 13.82, 21.88], [2.23, 16.29, 22.09], [2.23, 8.94, 22.88], [2.23, 11.79, 24.34], [0.03, 13.07, 25.15], [2.27, 15.54, 25.33], [2.26, 9.37, 25.57], [0.04, 10.66, 26.28], [0.22, 13.52, 27.76], [2.46, 14.71, 28.72], [2.3, 8.55, 28.75], [0.25, 11.04, 28.95], [2.58, 12.25, 29.48], [0.96, 9.87, 42.62], [3.19, 9.87, 42.98], [3.31, 9.88, 40.69], [1.08, 9.88, 40.45], [0.99, 9.87, 38.24], [3.2, 9.88, 38.44], [3.19, 9.88, 36.24], [0.93, 9.88, 36.01], [0.96, 9.87, 33.84], [3.16, 9.87, 34.02], [3.43, 9.93, 31.83], [1.2, 9.8, 31.67], [0.96, 14.19, 42.62], [3.19, 14.2, 42.98], [3.31, 14.21, 40.69], [1.08, 14.21, 40.45], [0.99, 14.2, 38.24], [3.2, 14.2, 38.44], [3.17, 14.2, 36.23], [0.91, 14.19, 36.0], [0.94, 14.18, 33.8], [3.16, 14.18, 33.99], [3.15, 14.34, 31.74], [0.9, 14.16, 31.6], [3.19, 12.03, 42.62], [0.96, 12.03, 42.98], [1.08, 12.04, 40.69], [3.31, 12.05, 40.45], [3.22, 12.04, 38.24], [0.97, 12.04, 38.44], [1.19, 12.04, 36.24], [3.44, 12.04, 35.99], [3.39, 12.04, 33.79], [1.19, 12.04, 34.01], [0.83, 11.97, 31.8], [3.07, 12.12, 31.61], [0.96, 1.23, 42.62], [3.19, 1.23, 42.98], [3.31, 1.24, 40.69], [1.08, 1.24, 40.45], [0.99, 1.23, 38.24], [3.2, 1.23, 38.44], [3.22, 1.24, 36.24], [0.96, 1.23, 36.01], [0.99, 1.25, 33.82], [3.21, 1.22, 34.04], [3.31, 1.29, 31.85], [1.09, 1.15, 31.64], [3.19, 16.36, 42.62], [0.96, 16.36, 42.98], [1.08, 16.37, 40.69], [3.31, 16.37, 40.45], [3.22, 16.36, 38.24], [0.97, 16.36, 38.44], [1.21, 16.35, 36.25], [3.46, 16.36, 35.99], [3.4, 16.34, 33.79], [1.18, 16.37, 34.03], [1.15, 16.3, 31.88], [3.38, 16.46, 31.54], [0.96, 5.55, 42.62], [3.19, 5.55, 42.98], [3.31, 5.56, 40.69], [1.08, 5.56, 40.45], [0.99, 5.55, 38.24], [3.2, 5.55, 38.44], [3.24, 5.55, 36.24], [0.99, 5.55, 36.0], [1.03, 5.54, 33.8], [3.24, 5.55, 34.0], [3.57, 5.69, 31.72], [1.37, 5.52, 31.64], [3.19, 3.39, 42.62], [0.96, 3.39, 42.98], [1.08, 3.4, 40.69], [3.31, 3.4, 40.45], [3.22, 3.39, 38.24], [0.97, 3.39, 38.44], [1.25, 3.39, 36.24], [3.5, 3.4, 35.98], [3.46, 3.4, 33.76], [1.22, 3.4, 34.02], [1.4, 3.32, 31.79], [3.64, 3.47, 31.55], [3.19, 7.71, 42.62], [0.96, 7.71, 42.98], [1.08, 7.72, 40.69], [3.31, 7.72, 40.45], [3.22, 7.71, 38.24], [0.97, 7.71, 38.44], [1.24, 7.72, 36.25], [3.49, 7.71, 35.99], [3.45, 7.72, 33.8], [1.24, 7.71, 34.03], [1.1, 7.66, 31.88], [3.33, 7.81, 31.54]], "relaxed_positions_A": [[4.47, 3.12, 7.42], [2.23, 4.41, 7.82], [4.47, 6.92, 7.95], [4.47, 0.69, 8.29], [2.23, 1.92, 9.14], [2.23, 4.85, 10.49], [4.47, 6.15, 11.25], [2.23, 8.62, 11.52], [2.23, 2.46, 11.75], [0.0, 3.74, 12.5], [4.47, 6.6, 13.96], [2.23, 7.89, 14.76], [2.23, 1.71, 14.96], [4.47, 4.18, 15.17], [2.23, 5.48, 15.96], [2.23, 8.33, 17.42], [2.23, 0.98, 18.22], [0.0, 3.45, 18.42], [2.23, 5.92, 18.63], [0.0, 7.21, 19.42], [2.23, 1.42, 20.88], [0.0, 2.71, 21.68], [2.23, 5.18, 21.88], [4.47, 7.65, 22.09], [0.0, 0.3, 22.88], [4.47, 3.15, 24.34], [2.21, 4.46, 25.12], [4.44, 6.92, 25.38], [4.45, 0.73, 25.54], [2.2, 2.03, 26.28], [2.05, 4.92, 27.77], [4.28, 6.12, 28.71], [4.39, 17.26, 28.82], [2.0, 2.45, 28.9], [4.16, 3.64, 29.47], [2.23, 11.77, 7.42], [4.47, 13.05, 7.82], [2.23, 15.56, 7.95], [2.23, 9.33, 8.29], [4.47, 10.56, 9.14], [4.47, 13.49, 10.49], [2.23, 14.79, 11.25], [4.47, 17.26, 11.52], [4.47, 11.1, 11.75], [2.23, 12.39, 12.5], [2.23, 15.24, 13.96], [0.0, 16.53, 14.76], [0.0, 10.36, 14.96], [2.23, 12.83, 15.17], [0.0, 14.12, 15.96], [4.47, 16.97, 17.42], [0.0, 9.62, 18.22], [2.23, 12.09, 18.42], [4.47, 14.56, 18.63], [2.23, 15.85, 19.42], [4.47, 10.06, 20.88], [2.23, 11.35, 21.68], [0.0, 13.82, 21.88], [2.23, 16.29, 22.09], [2.23, 8.94, 22.88], [2.23, 11.79, 24.34], [0.03, 13.08, 25.13], [2.26, 15.56, 25.36], [2.25, 9.38, 25.57], [0.03, 10.67, 26.32], [0.18, 13.57, 27.78], [2.42, 14.79, 28.67], [2.31, 8.61, 28.87], [0.22, 11.1, 29.0], [2.55, 12.35, 29.53], [0.74, 9.97, 42.66], [2.98, 9.97, 43.02], [3.1, 9.98, 40.74], [0.86, 9.98, 40.49], [0.77, 9.97, 38.29], [2.99, 9.97, 38.49], [3.38, 9.99, 36.31], [1.14, 9.95, 36.07], [0.99, 9.94, 33.85], [3.22, 9.99, 34.03], [3.45, 10.07, 31.84], [1.22, 9.89, 31.7], [0.74, 14.29, 42.66], [2.98, 14.29, 43.02], [3.1, 14.3, 40.74], [0.86, 14.3, 40.49], [0.77, 14.29, 38.29], [2.99, 14.29, 38.49], [3.39, 14.29, 36.31], [1.14, 14.29, 36.06], [0.94, 14.22, 33.85], [3.2, 14.28, 34.02], [3.25, 14.46, 31.8], [1.01, 14.29, 31.67], [2.98, 12.13, 42.66], [0.74, 12.13, 43.02], [0.86, 12.14, 40.74], [3.1, 12.14, 40.49], [3.01, 12.13, 38.29], [0.75, 12.13, 38.49], [1.18, 12.11, 36.31], [3.4, 12.14, 36.03], [3.39, 12.16, 33.79], [1.18, 12.09, 34.05], [0.86, 12.06, 31.85], [3.09, 12.24, 31.62], [0.74, 1.32, 42.66], [2.98, 1.32, 43.02], [3.1, 1.33, 40.74], [0.86, 1.33, 40.49], [0.77, 1.33, 38.29], [2.99, 1.33, 38.49], [3.42, 1.32, 36.32], [1.17, 1.34, 36.06], [1.11, 1.38, 33.86], [3.37, 1.3, 34.04], [3.28, 1.36, 31.88], [1.07, 1.31, 31.66], [2.98, 16.45, 42.66], [0.74, 16.45, 43.02], [0.86, 16.46, 40.74], [3.1, 16.46, 40.49], [3.01, 16.45, 38.29], [0.75, 16.45, 38.49], [1.15, 16.46, 36.31], [3.36, 16.45, 36.03], [3.24, 16.42, 33.8], [0.98, 16.45, 34.04], [1.25, 16.45, 31.93], [3.45, 16.56, 31.52], [0.74, 5.64, 42.66], [2.98, 5.65, 43.02], [3.1, 5.66, 40.74], [0.86, 5.66, 40.49], [0.77, 5.65, 38.29], [2.99, 5.65, 38.49], [3.4, 5.65, 36.3], [1.16, 5.65, 36.05], [1.01, 5.68, 33.83], [3.25, 5.66, 34.03], [3.49, 5.67, 31.8], [1.28, 5.61, 31.62], [2.98, 3.48, 42.66], [0.74, 3.49, 43.02], [0.86, 3.49, 40.74], [3.1, 3.5, 40.49], [3.01, 3.49, 38.29], [0.75, 3.49, 38.49], [1.17, 3.51, 36.31], [3.38, 3.48, 36.03], [3.29, 3.49, 33.8], [1.03, 3.54, 34.04], [1.39, 3.48, 31.87], [3.6, 3.49, 31.56], [2.98, 7.81, 42.66], [0.74, 7.81, 43.02], [0.86, 7.82, 40.74], [3.1, 7.82, 40.49], [3.01, 7.81, 38.29], [0.75, 7.81, 38.49], [1.19, 7.79, 36.32], [3.41, 7.82, 36.05], [3.44, 7.83, 33.82], [1.22, 7.83, 34.06], [1.0, 7.71, 31.91], [3.27, 7.86, 31.61]], "largest_force_eV_per_A": 0.087}, "run_times": ["structure search with the learned potential PET-MAD and D3 (166 atoms): 215 s on 16 vCPUs (AMD EPYC).", "r²SCAN+rVV10 potentials and edges of a bulk crystal in our DFT code (5 atoms): 4 s on 16 vCPUs (AMD EPYC).", "HSE06 band edges of a bulk crystal in our DFT code (5 atoms): 6 s on 16 vCPUs (AMD EPYC).", "r²SCAN+rVV10 relaxation of a slab in our DFT code, 4 runs (70 to 166 atoms): 133 to 3,135 s each on 16 vCPUs (Intel Xeon).", "r²SCAN+rVV10 single point of a slab in our DFT code, 3 runs (70 to 166 atoms): 92 to 936 s each on 16 vCPUs (Intel Xeon)."]}